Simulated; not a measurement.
{"formula": "YRh2Al5", "space_group": "Immm", "property": "Bader charges", "method": {"name": "r²SCAN, with Bader's analysis of the density", "program": "our DFT code", "known_error": "In our tests on over 100 crystals, our DFT code's and VASP's mean charges of an element differed by 0.01 e in the median, and by about 0.3 e at most, in perchlorates, where our DFT code's match a calculation with all the electrons."}, "notes": ["Sites are numbered by element in the order of the structure's list, and are given only where an element's atoms differ by 0.05 e or more.", "A Bader charge is not an oxidation state: in a salt it's usually smaller, and in an alloy it also counts how the atoms share the space.", "Our own script averages the atoms' charges, and gives any maximum of the density on a bond between two like atoms of a non-metal or metalloid to those atoms.", "Electrons between the atoms, as in an electride, count as an atom's unless the density has a maximum there."], "values": {"mean_charges_e": {"Y": 1.73, "Rh": -4.16, "Al": 1.32}, "charges_of_unlike_sites_e": {"Al1": 1.41, "Al2": 1.3}, "mean_basin_volumes_Å3": {"Y": 16.8, "Rh": 35.0, "Al": 10.5}}, "structure": {"cell": {"a": 3.937, "b": 7.259, "c": 9.754}, "sites": [["Y", "2a", 0, 0, 0], ["Rh", "4j", 0.5, 0, 0.2551], ["Al", "2d", 0.5, 0, 0.5], ["Al", "8l", 0, 0.1897, 0.3463]], "relaxed_in": "r²SCAN", "starting_structure": "a guess, made by putting other elements into a known structure and scaling its cell"}, "ground_state": {"method": "r²SCAN", "program": "our DFT code", "energy_above_hull_meV_per_atom": 138, "magnetic_order": "none"}, "run_times": {"this_property": ["Our DFT code, r²SCAN single point with Bader charges (8 atoms, 640 k-points): 20 s on 4 vCPUs (AMD EPYC)."]}}